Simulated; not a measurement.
{"series": "Paramagnetic La on a cation's site, where that cation's formal charge and the defect's charge add to +5, with S = 1", "what_changes": "the host or the site, and with them perhaps the atom that holds the spin", "about": "These values are gathered from the members' own records, and the series may have further members that aren't given here. A pair of members is compared in the methods that have both. The methods disagree on it if two put it in opposite orders, each by more than any stated margin, and it's otherwise too close to tell if one is within that margin. Signs are counted likewise. A percentage is null where the mean size is within the margin. Agreement between methods doesn't show that they're right.", "quantities": [{"quantity": "the isotropic hyperfine coupling of ¹³⁹La, in MHz", "methods_and_checks": ["These are calculated by DFT in VASP, in HSE06, a dielectric-dependent PBE0, r²SCAN and PBEsol, all at HSE06's static structure, with no spin–orbit coupling. Even in the hybrids, a small isotropic part can be off by tens of per cent or more for that reason, as each record's tests on radicals show. Each cell has one k-point. For the same spin density a coupling goes as 1/S. Against measured couplings, HSE06's median error in size was 7% for nuclei other than transition-metal guests' own, which passed our check, and 39% for those, which missed it: d³ and d⁵ ions were too small, and the d⁷ and d⁸ ions of Co, Ni and Cu too large."], "members": [{"member": "La_Al(+2) in α-Al₂O₃", "HSE06": 70.6, "DD-PBE0": 77.3, "r²SCAN": 63.8, "PBEsol": 9.92}, {"member": "La_Hf(+1) in Hf₀.₅Zr₀.₅O₂ in hafnia's polar orthorhombic form, with Hf and Zr in alternate (001) planes", "note": "a small coupling of Zr is rough; perhaps not the lowest state", "HSE06": 70.4, "DD-PBE0": 67.2, "r²SCAN": 78.5}, {"member": "La_Hf(+1) in hafnon, HfSiO₄", "HSE06": 11.8, "DD-PBE0": 12.1, "r²SCAN": 16.8, "PBEsol": 4.75}, {"member": "La_Hf(+1) in monoclinic HfO₂", "note": "perhaps not the lowest state", "HSE06": 93.9, "DD-PBE0": 92.8, "r²SCAN": 107.0}, {"member": "La_Hf(+1) in polar orthorhombic HfO₂", "note": "its own record has a further note; perhaps not the lowest state. ", "HSE06": 70.3, "DD-PBE0": 67.3, "r²SCAN": 78.0}, {"member": "La_Zr(+1) in Hf₀.₅Zr₀.₅O₂ in hafnia's polar orthorhombic form, with Hf and Zr in alternate (001) planes", "note": "a small coupling of Zr is rough; perhaps not the lowest state", "HSE06": 68.7, "DD-PBE0": 65.1, "r²SCAN": 76.3}, {"member": "La_Zr(+1) in monoclinic ZrO₂", "note": "a small coupling of Zr is rough; perhaps not the lowest state", "HSE06": 88.8, "DD-PBE0": 87.0, "r²SCAN": 101.0}, {"member": "La_Zr(+1) in zircon, ZrSiO₄", "note": "a small coupling of Zr is rough", "HSE06": -3.1, "DD-PBE0": -2.53, "r²SCAN": 5.48, "PBEsol": -5.03}]}, {"quantity": "the net spin in the space that is nearer to the guest than to any other atom, in electrons", "methods_and_checks": ["These are calculated by DFT in VASP, in HSE06, a dielectric-dependent PBE0, r²SCAN and PBEsol, all at HSE06's static structure, with no spin–orbit coupling. Even in the hybrids, a small isotropic part can be off by tens of per cent or more for that reason, as each record's tests on radicals show. Each cell has one k-point. For the same spin density a coupling goes as 1/S. Against measured couplings, HSE06's median error in size was 7% for nuclei other than transition-metal guests' own, which passed our check, and 39% for those, which missed it: d³ and d⁵ ions were too small, and the d⁷ and d⁸ ions of Co, Ni and Cu too large."], "members": [{"member": "La_Al(+2) in α-Al₂O₃", "HSE06": 0.049, "DD-PBE0": 0.044, "r²SCAN": 0.058, "PBEsol": 0.068}, {"member": "La_Hf(+1) in Hf₀.₅Zr₀.₅O₂ in hafnia's polar orthorhombic form, with Hf and Zr in alternate (001) planes", "note": "a small coupling of Zr is rough; perhaps not the lowest state", "HSE06": 0.041, "DD-PBE0": 0.042, "r²SCAN": 0.044, "PBEsol": 0.049}, {"member": "La_Hf(+1) in hafnon, HfSiO₄", "HSE06": 0.008, "DD-PBE0": 0.007, "r²SCAN": 0.011, "PBEsol": 0.015}, {"member": "La_Hf(+1) in monoclinic HfO₂", "note": "perhaps not the lowest state", "HSE06": 0.038, "DD-PBE0": 0.039, "r²SCAN": 0.041, "PBEsol": 0.046}, {"member": "La_Hf(+1) in polar orthorhombic HfO₂", "note": "its own record has a further note; perhaps not the lowest state. ", "HSE06": 0.042, "DD-PBE0": 0.043, "r²SCAN": 0.046, "PBEsol": 0.051}, {"member": "La_Zr(+1) in Hf₀.₅Zr₀.₅O₂ in hafnia's polar orthorhombic form, with Hf and Zr in alternate (001) planes", "note": "a small coupling of Zr is rough; perhaps not the lowest state", "HSE06": 0.041, "DD-PBE0": 0.042, "r²SCAN": 0.045, "PBEsol": 0.049}, {"member": "La_Zr(+1) in monoclinic ZrO₂", "note": "a small coupling of Zr is rough; perhaps not the lowest state", "HSE06": 0.036, "DD-PBE0": 0.037, "r²SCAN": 0.039, "PBEsol": 0.044}, {"member": "La_Zr(+1) in zircon, ZrSiO₄", "note": "a small coupling of Zr is rough", "HSE06": 0.011, "DD-PBE0": 0.01, "r²SCAN": 0.013, "PBEsol": 0.015}], "agreement": {"margin": 0.02, "all methods": {"on_each_member's_sign": {"agree": 6, "disagree": 0, "too_close_to_tell": 2}, "on_each_pair's_order": {"agree": 12, "disagree": 0, "too_close_to_tell": 16}}, "DD-PBE0 against HSE06": {"on_each_member's_sign": {"agree": 6, "disagree": 0, "too_close_to_tell": 2}, "on_each_pair's_order": {"agree": 12, "disagree": 0, "too_close_to_tell": 16}, "mean_difference": -0.00025, "mean_absolute_difference_as_percent_of_the_mean_size": 4.5, "mean_absolute_difference_in_changes_between_members_as_percent_of_their_mean_size": null}, "r²SCAN against HSE06": {"on_each_member's_sign": {"agree": 6, "disagree": 0, "too_close_to_tell": 2}, "on_each_pair's_order": {"agree": 12, "disagree": 0, "too_close_to_tell": 16}, "mean_difference": 0.00387, "mean_absolute_difference_as_percent_of_the_mean_size": 11.7, "mean_absolute_difference_in_changes_between_members_as_percent_of_their_mean_size": null}, "PBEsol against HSE06": {"on_each_member's_sign": {"agree": 6, "disagree": 0, "too_close_to_tell": 2}, "on_each_pair's_order": {"agree": 12, "disagree": 0, "too_close_to_tell": 16}, "mean_difference": 0.00887, "mean_absolute_difference_as_percent_of_the_mean_size": 26.7, "mean_absolute_difference_in_changes_between_members_as_percent_of_their_mean_size": null}}}]}